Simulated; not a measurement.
{"series": "Diffusion of Mn in place of Ru, with one Ru vacancy, along interfaces of RuAl (CsCl type)", "what_changes": "the liner or cap", "about": "These values are gathered from the members' own records, and the series may have further members that aren't given here. A pair of members is compared in the methods that have both. The methods disagree on it if two put it in opposite orders, each by more than any stated margin, and it's otherwise too close to tell if one is within that margin. Signs are counted likewise. A percentage is null where the mean size is within the margin. Agreement between methods doesn't show that they're right.", "quantities": [{"quantity": "migration barrier in the easiest direction, in eV", "methods_and_checks": ["r²SCAN forms and saddles in the DFT code, from a learned potential's search, with the other methods as single points on those structures, scaled to their own lattices. They're at 0 K, with one defect in a small periodic cell. Each migration barrier counts from the lowest state in its own cell, so an interface that binds the mover can have a higher one than the crystal and still carry more. A migration barrier leaves out the cost of forming the defect. Antisites weren't sought beside a guest, while one of the host's own defects stands for any small group that was found with that atom less or more. Guests weren't tried inside the liner or cap. This sort missed its lab check, of activation energies along wires' interfaces. Differences between liners or caps were off by 0.39 eV, or 128% of their measured size. Real liners and caps are often amorphous, and ours are crystals."], "members": [{"member": "coincidence interface of RuAl(110) with N-terminated TiN(111)", "note": "For Mn in place of Ru, with one Ru vacancy, at the interface: its route along [001] passes a form with an atom on another element's site, and such routes weren't sought systematically. At the interface a lone Ru vacancy's lowest route passes through antisites in r²SCAN. Those weren't sought systematically beside the guest, so the guest's barrier may be too high, and its values don't compare with that vacancy's.", "r²SCAN": 4.33, "PBEsol": 4.47, "RPBE": 3.95}, {"member": "coincidence interface of RuAl(110) with Si-terminated 3C-SiC(111)", "r²SCAN": 3.43, "PBEsol": 3.54, "RPBE": 3.17}, {"member": "coincidence interface of RuAl(110) with Ta-terminated WC-type TaN(0001)", "r²SCAN": 3.09, "PBEsol": 3.09, "RPBE": 2.8}, {"member": "coincidence interface of RuAl(110) with Ti-terminated TiN(111)", "r²SCAN": 2.83, "PBEsol": 2.9, "RPBE": 2.62}], "agreement": {"margin": 0.05, "PBEsol against r²SCAN": {"on_each_member's_sign": {"agree": 4, "disagree": 0}, "on_each_pair's_order": {"agree": 6, "disagree": 0}, "mean_difference": 0.08, "mean_absolute_difference_as_percent_of_the_mean_size": 2.3, "mean_absolute_difference_in_changes_between_members_as_percent_of_their_mean_size": 9.5}, "RPBE against r²SCAN": {"on_each_member's_sign": {"agree": 4, "disagree": 0}, "on_each_pair's_order": {"agree": 6, "disagree": 0}, "mean_difference": -0.285, "mean_absolute_difference_as_percent_of_the_mean_size": 8.3, "mean_absolute_difference_in_changes_between_members_as_percent_of_their_mean_size": 11.2}}}, {"quantity": "segregation energy of the lowest state, in eV (negative where it's bound)", "methods_and_checks": ["r²SCAN forms and saddles in the DFT code, from a learned potential's search, with the other methods as single points on those structures, scaled to their own lattices. They're at 0 K, with one defect in a small periodic cell. Each migration barrier counts from the lowest state in its own cell, so an interface that binds the mover can have a higher one than the crystal and still carry more. A migration barrier leaves out the cost of forming the defect. Antisites weren't sought beside a guest, while one of the host's own defects stands for any small group that was found with that atom less or more. Guests weren't tried inside the liner or cap. This sort missed its lab check, of activation energies along wires' interfaces. Differences between liners or caps were off by 0.39 eV, or 128% of their measured size. Real liners and caps are often amorphous, and ours are crystals. "], "members": [{"member": "coincidence interface of RuAl(110) with N-terminated TiN(111)", "note": "For Mn in place of Ru, with one Ru vacancy, at the interface: its route along [001] passes a form with an atom on another element's site, and such routes weren't sought systematically. At the interface a lone Ru vacancy's lowest route passes through antisites in r²SCAN. Those weren't sought systematically beside the guest, so the guest's barrier may be too high, and its values don't compare with that vacancy's.", "r²SCAN": -2.72, "PBEsol": -2.59, "RPBE": -2.48}, {"member": "coincidence interface of RuAl(110) with Si-terminated 3C-SiC(111)", "r²SCAN": -0.72, "PBEsol": -0.8, "RPBE": -0.67}, {"member": "coincidence interface of RuAl(110) with Ta-terminated WC-type TaN(0001)", "r²SCAN": 0.03, "PBEsol": -0.11, "RPBE": 0.0}, {"member": "coincidence interface of RuAl(110) with Ti-terminated TiN(111)", "r²SCAN": 0.05, "PBEsol": -0.12, "RPBE": -0.03}], "agreement": {"margin": 0.05, "PBEsol against r²SCAN": {"on_each_member's_sign": {"agree": 2, "disagree": 0, "too_close_to_tell": 2}, "on_each_pair's_order": {"agree": 5, "disagree": 0, "too_close_to_tell": 1}, "mean_difference": -0.065, "mean_absolute_difference_as_percent_of_the_mean_size": 14.8, "mean_absolute_difference_in_changes_between_members_as_percent_of_their_mean_size": 10.6}, "RPBE against r²SCAN": {"on_each_member's_sign": {"agree": 2, "disagree": 0, "too_close_to_tell": 2}, "on_each_pair's_order": {"agree": 5, "disagree": 0, "too_close_to_tell": 1}, "mean_difference": 0.045, "mean_absolute_difference_as_percent_of_the_mean_size": 11.4, "mean_absolute_difference_in_changes_between_members_as_percent_of_their_mean_size": 11.5}}}, {"quantity": "migration barrier in the easiest direction less the perfect crystal's, in eV", "methods_and_checks": ["r²SCAN forms and saddles in the DFT code, from a learned potential's search, with the other methods as single points on those structures, scaled to their own lattices. They're at 0 K, with one defect in a small periodic cell. Each migration barrier counts from the lowest state in its own cell, so an interface that binds the mover can have a higher one than the crystal and still carry more. A migration barrier leaves out the cost of forming the defect. Antisites weren't sought beside a guest, while one of the host's own defects stands for any small group that was found with that atom less or more. Guests weren't tried inside the liner or cap. This sort missed its lab check, of activation energies along wires' interfaces. Differences between liners or caps were off by 0.39 eV, or 128% of their measured size. Real liners and caps are often amorphous, and ours are crystals."], "members": [{"member": "coincidence interface of RuAl(110) with N-terminated TiN(111)", "note": "For Mn in place of Ru, with one Ru vacancy, at the interface: its route along [001] passes a form with an atom on another element's site, and such routes weren't sought systematically. At the interface a lone Ru vacancy's lowest route passes through antisites in r²SCAN. Those weren't sought systematically beside the guest, so the guest's barrier may be too high, and its values don't compare with that vacancy's.", "r²SCAN": 2.01, "PBEsol": 2.05, "RPBE": 1.78}, {"member": "coincidence interface of RuAl(110) with Si-terminated 3C-SiC(111)", "r²SCAN": 1.12, "PBEsol": 1.12, "RPBE": 1.01}, {"member": "coincidence interface of RuAl(110) with Ta-terminated WC-type TaN(0001)", "r²SCAN": 0.78, "PBEsol": 0.67, "RPBE": 0.63}, {"member": "coincidence interface of RuAl(110) with Ti-terminated TiN(111)", "r²SCAN": 0.52, "PBEsol": 0.48, "RPBE": 0.46}], "agreement": {"margin": 0.05, "PBEsol against r²SCAN": {"on_each_member's_sign": {"agree": 4, "disagree": 0}, "on_each_pair's_order": {"agree": 6, "disagree": 0}, "mean_difference": -0.0275, "mean_absolute_difference_as_percent_of_the_mean_size": 4.3, "mean_absolute_difference_in_changes_between_members_as_percent_of_their_mean_size": 10.2}, "RPBE against r²SCAN": {"on_each_member's_sign": {"agree": 4, "disagree": 0}, "on_each_pair's_order": {"agree": 6, "disagree": 0}, "mean_difference": -0.137, "mean_absolute_difference_as_percent_of_the_mean_size": 12.4, "mean_absolute_difference_in_changes_between_members_as_percent_of_their_mean_size": 11.4}}}, {"quantity": "activation energy of that mover's dilute flux in the easiest direction less the perfect crystal's, in eV (with the segregation energy counted)", "methods_and_checks": ["r²SCAN forms and saddles in the DFT code, from a learned potential's search, with the other methods as single points on those structures, scaled to their own lattices. They're at 0 K, with one defect in a small periodic cell. Each migration barrier counts from the lowest state in its own cell, so an interface that binds the mover can have a higher one than the crystal and still carry more. A migration barrier leaves out the cost of forming the defect. Antisites weren't sought beside a guest, while one of the host's own defects stands for any small group that was found with that atom less or more. Guests weren't tried inside the liner or cap. This sort missed its lab check, of activation energies along wires' interfaces. Differences between liners or caps were off by 0.39 eV, or 128% of their measured size. Real liners and caps are often amorphous, and ours are crystals. "], "members": [{"member": "coincidence interface of RuAl(110) with N-terminated TiN(111)", "note": "For Mn in place of Ru, with one Ru vacancy, at the interface: its route along [001] passes a form with an atom on another element's site, and such routes weren't sought systematically. At the interface a lone Ru vacancy's lowest route passes through antisites in r²SCAN. Those weren't sought systematically beside the guest, so the guest's barrier may be too high, and its values don't compare with that vacancy's.", "r²SCAN": -0.71, "PBEsol": -0.54, "RPBE": -0.7}, {"member": "coincidence interface of RuAl(110) with Si-terminated 3C-SiC(111)", "r²SCAN": 0.4, "PBEsol": 0.32, "RPBE": 0.34}, {"member": "coincidence interface of RuAl(110) with Ta-terminated WC-type TaN(0001)", "r²SCAN": 0.81, "PBEsol": 0.56, "RPBE": 0.63}, {"member": "coincidence interface of RuAl(110) with Ti-terminated TiN(111)", "r²SCAN": 0.57, "PBEsol": 0.36, "RPBE": 0.43}], "agreement": {"margin": 0.05, "PBEsol against r²SCAN": {"on_each_member's_sign": {"agree": 4, "disagree": 0}, "on_each_pair's_order": {"agree": 5, "disagree": 0, "too_close_to_tell": 1}, "mean_difference": -0.0925, "mean_absolute_difference_as_percent_of_the_mean_size": 28.5, "mean_absolute_difference_in_changes_between_members_as_percent_of_their_mean_size": 29.4}, "RPBE against r²SCAN": {"on_each_member's_sign": {"agree": 4, "disagree": 0}, "on_each_pair's_order": {"agree": 6, "disagree": 0}, "mean_difference": -0.0925, "mean_absolute_difference_as_percent_of_the_mean_size": 15.7, "mean_absolute_difference_in_changes_between_members_as_percent_of_their_mean_size": 13.7}}}]}